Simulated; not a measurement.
{"material": "amorphous Si₉₄Y₆ oxynitride with 37% N", "family": "silicate, aluminate and oxynitride glasses", "design": {"Al": 0, "Mg": 0, "Sr": 0, "La": 0, "Y": 6, "Sc": 0, "Ta": 0, "Ti": 0, "nitrogen": 37}, "nominal_atomic_percent": {"Si": 35.31, "Y": 2.25, "O": 39.34, "N": 23.1}, "method": "One small cell of this glass, which a learned potential quenched from the melt. r²SCAN in the DFT code relaxed the atoms without spin, in a cell whose volume the potential had set, and HSE06 was run on the result. A gap lies between a cell's highest filled and lowest empty levels at Γ, so tail and defect states count. The formation energy is from the elements' crystals and O₂ and N₂ molecules, with no correction. The quench is many orders of magnitude faster than any real melt's, and the glass has no hydrogen or pores, so a deposited film may be denser or lighter. This composition may crystallise, unmix or lose nitrogen when it is really melted.", "check_against_measurements": "None of these values has been checked against measurements.", "atoms_in_the_cell": {"N": 18, "O": 32, "Si": 28, "Y": 2}, "shows_crystalline_order": false, "formation_energy_ev_per_atom": -2.207, "r2scan_gap_ev": 3.696, "hse06_gap_ev": 4.596, "relaxation": {"converged": true, "steps": 5, "energy_change_ev": -0.113, "largest_force_left_ev_per_angstrom": 0.052}, "structure_from_the_learned_potential": {"cubic_cell_side_angstrom": 10.074, "positions_angstrom": {"N": [[1.099, 1.31, 7.783], [2.821, 1.52, 2.664], [2.989, 9.107, 3.98], [3.707, 0.939, 9.137], [7.009, 7.134, 3.836], [5.858, 8.455, 6.368], [1.934, 1.562, 5.292], [0.573, 4.049, 6.652], [9.374, 5.571, 4.608], [9.214, 9.276, 7.762], [9.587, 7.701, 2.54], [8.832, 1.888, 8.922], [8.195, 3.187, 0.803], [1.219, 1.963, 0.34], [2.804, 3.322, 8.176], [6.14, 3.264, 8.63], [6.578, 10.044, 4.656], [8.684, 8.257, 5.199]], "O": [[5.442, 1.252, 7.029], [9.327, 1.572, 6.23], [0.069, 5.18, 2.082], [1.095, 8.998, 5.948], [2.543, 9.645, 0.936], [5.259, 4.961, 6.675], [3.618, 9.608, 6.512], [5.158, 10.014, 2.376], [7.952, 4.971, 7.143], [0.44, 0.306, 2.446], [7.885, 9.881, 2.384], [0.939, 3.342, 3.649], [3.158, 6.855, 5.529], [9.948, 7.226, 9.312], [3.42, 3.67, 4.34], [1.766, 6.84, 0.824], [9.456, 9.429, 0.391], [7.425, 8.144, 9.462], [6.073, 6.909, 1.244], [6.35, 1.081, 9.719], [4.444, 6.707, 3.198], [5.964, 6.133, 8.758], [0.37, 4.182, 9.351], [9.975, 6.728, 6.864], [2.06, 5.917, 8.376], [4.435, 1.073, 4.715], [2.393, 8.373, 8.793], [1.863, 6.665, 3.341], [6.406, 4.749, 2.533], [6.501, 2.083, 2.692], [8.524, 3.423, 3.423], [4.757, 8.392, 9.541]], "Si": [[2.329, 2.589, 3.912], [3.886, 0.333, 3.304], [6.42, 4.8, 7.796], [6.579, 0.493, 3.043], [9.507, 0.883, 7.743], [1.701, 0.862, 1.564], [5.247, 1.613, 8.638], [9.792, 2.836, 10.032], [0.823, 6.636, 2.135], [6.972, 8.433, 5.091], [3.41, 9.383, 9.663], [3.162, 7.337, 4.015], [6.072, 7.403, 9.823], [9.81, 4.372, 3.464], [8.735, 7.078, 3.964], [0.754, 2.274, 6.35], [1.484, 4.381, 8.137], [8.96, 8.513, 9.253], [2.367, 9.862, 5.465], [9.792, 8.308, 6.443], [2.233, 1.894, 8.909], [9.408, 5.284, 6.331], [7.358, 2.396, 9.573], [7.355, 3.413, 2.328], [9.345, 9.331, 2.009], [5.236, 10.056, 5.88], [5.962, 6.332, 2.759], [1.476, 7.105, 9.34]], "Y": [[4.159, 3.151, 6.19], [4.224, 7.209, 7.22]]}}, "structure_relaxed_by_dft": {"cubic_cell_side_angstrom": 10.074, "positions_angstrom": {"N": [[1.099, 1.331, 7.782], [2.83, 1.525, 2.66], [3.025, 9.106, 4.006], [3.71, 0.929, 9.13], [6.999, 7.155, 3.823], [5.835, 8.439, 6.345], [1.94, 1.582, 5.295], [0.556, 4.045, 6.672], [9.352, 5.579, 4.617], [9.214, 9.282, 7.758], [9.578, 7.703, 2.544], [8.837, 1.882, 8.902], [8.189, 3.158, 0.796], [1.222, 1.934, 0.338], [2.814, 3.32, 8.161], [6.166, 3.25, 8.641], [6.579, 10.071, 4.679], [8.672, 8.261, 5.196]], "O": [[5.459, 1.25, 7.039], [9.33, 1.571, 6.22], [0.078, 5.187, 2.098], [1.095, 9.002, 5.948], [2.566, 9.626, 0.953], [5.272, 4.951, 6.677], [3.608, 9.636, 6.525], [5.174, 10.027, 2.406], [7.948, 4.992, 7.166], [0.449, 0.28, 2.442], [7.885, 9.9, 2.385], [0.93, 3.35, 3.668], [3.161, 6.82, 5.516], [9.924, 7.22, 9.316], [3.413, 3.682, 4.324], [1.75, 6.842, 0.827], [9.442, 9.439, 0.387], [7.415, 8.143, 9.445], [6.076, 6.916, 1.237], [6.365, 1.061, 9.699], [4.447, 6.719, 3.193], [5.952, 6.125, 8.762], [0.369, 4.15, 9.357], [9.974, 6.742, 6.866], [2.034, 5.907, 8.38], [4.427, 1.095, 4.733], [2.382, 8.364, 8.813], [1.861, 6.672, 3.344], [6.416, 4.76, 2.525], [6.498, 2.105, 2.693], [8.533, 3.428, 3.404], [4.758, 8.383, 9.537]], "Si": [[2.329, 2.591, 3.905], [3.895, 0.343, 3.324], [6.418, 4.793, 7.806], [6.592, 0.518, 3.069], [9.519, 0.888, 7.725], [1.711, 0.849, 1.571], [5.254, 1.618, 8.637], [9.79, 2.803, 10.032], [0.819, 6.645, 2.143], [6.961, 8.447, 5.074], [3.422, 9.373, 9.666], [3.172, 7.337, 4.014], [6.069, 7.391, 9.815], [9.812, 4.387, 3.475], [8.718, 7.084, 3.964], [0.752, 2.276, 6.349], [1.48, 4.361, 8.146], [8.951, 8.515, 9.243], [2.361, 9.882, 5.478], [9.786, 8.321, 6.431], [2.244, 1.894, 8.908], [9.402, 5.291, 6.341], [7.372, 2.374, 9.561], [7.359, 3.425, 2.318], [9.334, 9.331, 2.006], [5.228, 10.049, 5.892], [5.958, 6.344, 2.754], [1.456, 7.091, 9.341]], "Y": [[4.174, 3.12, 6.136], [4.238, 7.179, 7.187]]}}, "run_times": ["a learned potential's quench at 7 K/ps in LAMMPS, 4 melts to a run, 4 runs (402 atoms): 3,526 to 3,896 s each on 4 vCPUs (AMD EPYC).", "a learned potential's quench of 6 small cells in LAMMPS (80 atoms): 209 s on 4 vCPUs (AMD EPYC).", "r²SCAN relaxation, 6 runs (77 to 80 atoms): 15 to 71 s each on 16 vCPUs (AMD EPYC, Intel Xeon).", "r²SCAN single point, 6 runs (77 to 80 atoms): 6 to 12 s each on 16 vCPUs (AMD EPYC, Intel Xeon).", "HSE06 single point, 6 runs (77 to 80 atoms): 12 to 46 s each on 16 vCPUs (AMD EPYC, Intel Xeon)."]}